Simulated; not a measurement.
{"material": "I4₁22 CdAs₂(100) on F-43m GaN(110)", "family": "junctions of semiconductors and insulators", "design": {"substrate": "GaN F-43m", "film": "CdAs2", "fit": 1}, "method": "One abrupt interface between two stoichiometric slabs in vacuum, at 0 K, with the film strained to the substrate. Indices are on the axes of each space group's standard setting. Each crystal was relaxed beforehand in r²SCAN+rVV10 in VASP. The learned potential PET-MAD ranked its faces and endings, and with D3 chose the arrangement, and but for magnetic metals and some other magnets set the film's thinning and inner displacements and each slab's far face, which DFT holds as they are. r²SCAN+rVV10 in our DFT code (PAW, 480 eV, dipole correction) relaxed up to 6 Å on each side of the interface, and the same atoms of each slab alone, for up to three pairs of endings. The values are those of the pair with the highest work of separation less the cost of its two cuts, which is the potential's less what the bare slabs gain in DFT. Band edges are those of the unstrained bulk crystals in HSE06, plus any spin–orbit shift from r²SCAN in VASP, lined up by the atoms' potentials in each slab's middle, and followed to the interface along any field there.", "check_against_measurements": {"summary": "The valence offsets were compared with published measurements on 103 pairs, whatever face was measured, and the conduction offsets on 40, many of them derived from measured gaps. They were 0.91 and 0.93 eV off (root mean square). Half of the valence offsets were within 0.38 eV, but 19 missed by over 1 eV, and the worst by 3.9 eV. Sorted afterwards, those with a face that is said to be made neutral by a partly filled plane, or with a warning of a field, did no better than predicting no change, and those with a gap of over 6 eV were about 1.2 eV off. The work and the dipole are unchecked. About a fifth of the library was added after this comparison: most of its magnets, ordered alloys and semimetals, every crystal of over 24 atoms, and those with Pr, Nd or a noble gas.", "properties": {"valence offset": {"bar": "missed, with a mean error in a change of 0.92 eV, against a bar of 0.35 and 1.76 for predicting no change", "least_change_taken_as_resolved": "0.95 eV"}, "conduction offset": {"bar": "missed, with a mean error in a change of 0.70 eV, against a bar of 0.35 and 1.42 for predicting no change", "least_change_taken_as_resolved": "0.95 eV"}}}, "known_limit": "Our DFT code often warns that a k-mesh, which is shifted off Γ, lacks the crystal's symmetry. For 107 bulk crystals with that warning, the HSE06 gaps were within 0.1 eV of VASP's. Its effect on the slabs is untested.", "warnings": ["Nothing tests how far the two crystals would react in time, or whether this interface could be grown. Other faces, endings or oxygen contents can give very different values."], "caution": "Some of these results are doubtful; see the notes after them.", "substrate": {"formula": "GaN", "space_group": "F-43m", "lattice_lengths_A": [4.497, 4.497, 4.497], "face": "(110)", "cells_in_the_ending": 1, "outer_planes_before_relaxing": "GaN, GaN at 1.6 Å", "on_the_relaxed_bare_face": "each element's outermost atom lies at a depth of 0.0 Å for N and 0.2 Å for Ga", "hse06_gap_eV": 3.0, "r2scan_rvv10_gap_without_spin_orbit_coupling_eV": 2.14, "spin_orbit_coupling_included": true, "bare_ionisation_energy_eV": 6.66, "bare_electron_affinity_eV": 3.66}, "film": {"formula": "CdAs2", "space_group": "I4_122", "lattice_lengths_A": [7.997, 7.997, 4.701], "face": "(100)", "cells_in_the_ending": 1, "outer_planes_before_relaxing": "Cd, As at 0.5 Å, As₂ at 2.0 Å (the cut goes through a plane of Cd₂, and leaves it partly filled, with Cd)", "on_the_relaxed_bare_face": "each element's outermost atom lies at a depth of 0.0 Å for Cd and 0.1 Å for As", "note": "The lattice lengths are the unstrained crystal's, and the bare levels the strained film's.", "hse06_gap_eV": 0.91, "r2scan_rvv10_gap_without_spin_orbit_coupling_eV": 0.6, "spin_orbit_coupling_included": true, "bare_ionisation_energy_eV": 4.45, "bare_electron_affinity_eV": 3.54}, "fit": "2 cells of CdAs₂(100) on 5 of GaN(110), with [001] along [001], in 71.5 Å² and 192 atoms; the film is strained by −0.6% and −4.3% in the plane and +3.2% along its normal", "values": {"valence_offset_eV": 1.81, "conduction_offset_eV": -0.28, "work_of_separation_J_per_m2": 1.0, "shortest_distance_across_A": 2.2, "interface_dipole_eV": -0.4, "alignment": "straddling (type I), with the lower conduction edge in CdAs₂ and the higher valence edge in CdAs₂"}, "standard_errors": {}, "definitions": {"valence_offset_eV": "The film's valence edge less the substrate's.", "conduction_offset_eV": "The film's conduction edge less the substrate's.", "work_of_separation_J_per_m2": "The energy to part the interface into two relaxed slabs, with the film still strained.", "shortest_distance_across_A": "The shortest distance between an atom of the substrate and one of the film.", "interface_dipole_eV": "How far joining raises the film's levels against the substrate's, from where a common vacuum level puts them."}, "search": ["the learned potential PET-MAD, with D3's dispersion, relaxed 32 placings, and has a work of separation of 1.07 J/m² for this one", "GaN ends, before relaxing and in one cell of its face, in GaN, GaN at 1.6 Å", "CdAs₂ ends, before relaxing and in one cell of its face, in Cd, As at 0.5 Å, As₂ at 2.0 Å (the cut goes through a plane of Cd₂, and leaves it partly filled, with Cd)", "CdAs₂ is chiral, and the search may have laid it in either hand"], "other_endings": [], "bonding": "shortest distance across 2.20 Å (Cd–N, the film's atom first); contacts within 1.17 times their covalent radii and 0.7 Å of both atoms' shortest: Cd–N 4.2 per nm² at 2.20–2.46 Å, As–Ga 2.8 per nm² at 2.50–2.56 Å, Cd–Ga 2.8 per nm² at 2.80–3.07 Å", "structure": {"cell_A": [[0.0, 4.497, 0.0], [-15.898, 0.0, 0.0], [0.0, 0.0, 57.6]], "symbols": "Ga N Ga N Ga N Ga N Ga N Ga N Ga N Ga N Ga N Ga N Ga N Ga N Ga N Ga N Ga N Ga N Ga N Ga N Ga N Ga N Ga N Ga N Ga N Ga N Ga N Ga N Ga N Ga N Ga N Ga N Ga N Ga N Ga N Ga N Ga N Ga N Ga N Ga N Ga N Ga N Ga N Ga N Ga N Ga N Ga N Ga N Ga N Ga N Ga N Ga N Ga N Ga N Ga N Ga N Ga N Ga N Ga N Ga N Ga N Ga N Cd As As As As Cd Cd As As As As Cd Cd As As As As Cd Cd As As As As Cd Cd As As As As Cd Cd As As As As Cd Cd As As As As Cd Cd As As As As Cd Cd As As As As Cd Cd As As As As Cd Cd As As As As Cd Cd As As As As Cd", "substrate_atoms": 120, "positions_from_the_learned_potential_A": [[-11.13, 2.47, 7.29], [-9.54, 3.36, 7.06], [-12.72, 0.02, 8.62], [-11.13, 1.12, 8.66], [-11.13, 2.26, 10.27], [-12.72, 3.38, 10.24], [-12.72, 0.0, 11.83], [-11.13, 1.12, 11.83], [-11.13, 2.25, 13.42], [-12.72, 3.37, 13.42], [-9.54, 0.0, 15.01], [-11.13, 1.12, 15.01], [-11.13, 2.25, 16.6], [-9.54, 3.37, 16.6], [-12.72, 0.0, 18.19], [-11.13, 1.12, 18.19], [-11.13, 2.25, 19.78], [-12.72, 3.37, 19.78], [-12.73, 0.0, 21.34], [-11.13, 1.13, 21.38], [-11.12, 2.26, 22.97], [-12.74, 3.33, 22.95], [-12.81, 0.17, 24.28], [-11.16, 1.04, 24.51], [-7.95, 2.47, 7.29], [-6.36, 3.36, 7.06], [-9.54, 0.02, 8.62], [-7.95, 1.12, 8.66], [-7.95, 2.26, 10.27], [-9.54, 3.38, 10.24], [-9.54, 0.0, 11.83], [-7.95, 1.12, 11.83], [-7.95, 2.25, 13.42], [-9.54, 3.37, 13.42], [-6.36, 0.0, 15.01], [-7.95, 1.12, 15.01], [-7.95, 2.25, 16.6], [-6.36, 3.37, 16.6], [-9.54, 0.0, 18.19], [-7.95, 1.12, 18.19], [-7.96, 2.25, 19.77], [-9.54, 3.38, 19.8], [-9.54, 0.01, 21.38], [-7.95, 1.15, 21.38], [-7.95, 2.28, 22.98], [-9.54, 3.38, 23.0], [-9.46, 0.1, 24.52], [-7.93, 1.18, 24.53], [-4.77, 2.47, 7.29], [-3.18, 3.36, 7.06], [-6.36, 0.02, 8.62], [-4.77, 1.12, 8.66], [-4.77, 2.26, 10.27], [-6.36, 3.38, 10.24], [-6.36, 0.0, 11.83], [-4.77, 1.12, 11.83], [-4.77, 2.25, 13.42], [-6.36, 3.37, 13.42], [-3.18, 0.0, 15.01], [-4.77, 1.12, 15.01], [-4.77, 2.25, 16.6], [-3.18, 3.37, 16.6], [-6.36, 0.0, 18.19], [-4.77, 1.12, 18.19], [-4.78, 2.25, 19.76], [-6.36, 3.37, 19.79], [-6.37, 0.01, 21.34], [-4.78, 1.12, 21.37], [-4.79, 2.26, 22.95], [-6.33, 3.4, 23.0], [-6.35, 0.28, 24.37], [-4.68, 1.13, 24.61], [-1.59, 2.47, 7.29], [-15.9, 3.36, 7.06], [-3.18, 0.02, 8.62], [-1.59, 1.12, 8.66], [-1.59, 2.26, 10.27], [-3.18, 3.38, 10.24], [-3.18, 0.0, 11.83], [-1.59, 1.12, 11.83], [-1.59, 2.25, 13.42], [-3.18, 3.37, 13.42], [-0.0, 0.0, 15.01], [-1.59, 1.12, 15.01], [-1.59, 2.25, 16.6], [-0.0, 3.37, 16.6], [-3.18, 0.0, 18.19], [-1.59, 1.12, 18.19], [-1.57, 2.25, 19.76], [-3.18, 3.35, 19.75], [-3.18, 0.02, 21.26], [-1.58, 1.12, 21.33], [-1.56, 2.26, 22.9], [-3.19, 3.3, 22.83], [-3.19, 0.1, 24.14], [-1.68, 1.12, 24.43], [-14.31, 2.47, 7.29], [-12.72, 3.36, 7.06], [-15.9, 0.02, 8.62], [-14.31, 1.12, 8.66], [-14.31, 2.26, 10.27], [-15.9, 3.38, 10.24], [0.0, 0.0, 11.83], [-14.31, 1.12, 11.83], [-14.31, 2.25, 13.42], [0.0, 3.37, 13.42], [-12.72, 0.0, 15.01], [-14.31, 1.12, 15.01], [-14.31, 2.25, 16.6], [-12.72, 3.37, 16.6], [0.0, 0.0, 18.19], [-14.31, 1.12, 18.19], [-14.31, 2.24, 19.78], [-15.89, 3.37, 19.79], [-15.89, 4.49, 21.38], [-14.31, 1.13, 21.39], [-14.36, 2.24, 23.02], [-0.02, 3.4, 23.02], [-0.06, 0.13, 24.6], [-14.35, 1.11, 24.59], [-6.76, 0.72, 50.54], [-4.93, 3.41, 50.4], [-3.54, 0.32, 48.97], [-6.64, 2.63, 48.79], [-5.07, 1.38, 47.39], [-3.11, 3.19, 46.91], [-7.03, 4.28, 46.63], [-1.19, 1.41, 46.25], [-15.55, 2.5, 44.73], [-2.71, 0.29, 44.73], [-1.18, 3.65, 43.21], [-7.15, 0.86, 42.65], [-3.15, 1.94, 42.64], [-5.16, 3.65, 42.13], [-3.63, 0.26, 40.6], [-6.68, 2.54, 40.6], [-5.15, 1.4, 39.08], [-3.17, 3.11, 38.52], [-7.13, 4.19, 38.51], [-1.18, 1.4, 38.0], [-15.55, 2.5, 36.47], [-2.71, 0.29, 36.47], [-1.18, 3.65, 34.95], [-7.15, 0.86, 34.39], [-3.15, 1.94, 34.39], [-5.16, 3.65, 33.88], [-3.63, 0.26, 32.34], [-6.68, 2.54, 32.34], [-5.15, 1.39, 30.84], [-3.12, 3.08, 30.25], [-7.04, 4.09, 30.06], [-1.07, 1.43, 29.75], [-15.38, 2.38, 28.16], [-2.57, 0.28, 28.21], [-1.0, 3.6, 26.77], [-2.99, 1.97, 26.19], [-14.71, 0.72, 50.54], [-12.88, 3.41, 50.4], [-11.49, 0.32, 48.97], [-14.59, 2.63, 48.79], [-13.02, 1.38, 47.39], [-11.06, 3.19, 46.91], [-14.98, 4.28, 46.63], [-9.14, 1.41, 46.25], [-7.6, 2.5, 44.73], [-10.65, 0.29, 44.73], [-9.13, 3.65, 43.21], [-15.1, 0.86, 42.65], [-11.1, 1.94, 42.64], [-13.1, 3.65, 42.13], [-11.58, 0.26, 40.6], [-14.63, 2.54, 40.6], [-13.1, 1.4, 39.08], [-11.12, 3.11, 38.52], [-15.08, 4.19, 38.51], [-9.13, 1.4, 38.0], [-7.6, 2.5, 36.47], [-10.65, 0.29, 36.47], [-9.13, 3.65, 34.95], [-15.1, 0.86, 34.39], [-11.1, 1.94, 34.39], [-13.1, 3.65, 33.88], [-11.58, 0.26, 32.34], [-14.63, 2.54, 32.34], [-13.11, 1.38, 30.86], [-11.01, 2.98, 30.46], [-15.0, 4.12, 30.12], [-9.02, 1.41, 29.75], [-7.62, 2.43, 28.04], [-10.74, 0.24, 28.47], [-9.38, 3.59, 26.85], [-11.25, 1.87, 26.53]], "relaxed_positions_A": [[-11.13, 2.47, 7.29], [-9.54, 3.36, 7.06], [-12.72, 0.02, 8.62], [-11.13, 1.12, 8.66], [-11.13, 2.26, 10.27], [-12.72, 3.38, 10.24], [-12.72, 0.0, 11.83], [-11.13, 1.12, 11.83], [-11.13, 2.25, 13.42], [-12.72, 3.37, 13.42], [-9.54, 0.0, 15.01], [-11.13, 1.12, 15.01], [-11.13, 2.25, 16.6], [-9.54, 3.37, 16.6], [-12.72, 0.0, 18.19], [-11.13, 1.12, 18.19], [-11.12, 2.25, 19.79], [-12.71, 3.37, 19.78], [-12.72, 0.0, 21.35], [-11.12, 1.12, 21.37], [-11.1, 2.26, 22.98], [-12.72, 3.32, 22.94], [-12.78, 0.16, 24.29], [-11.14, 1.04, 24.49], [-7.95, 2.47, 7.29], [-6.36, 3.36, 7.06], [-9.54, 0.02, 8.62], [-7.95, 1.12, 8.66], [-7.95, 2.26, 10.27], [-9.54, 3.38, 10.24], [-9.54, 0.0, 11.83], [-7.95, 1.12, 11.83], [-7.95, 2.25, 13.42], [-9.54, 3.37, 13.42], [-6.36, 0.0, 15.01], [-7.95, 1.12, 15.01], [-7.95, 2.25, 16.6], [-6.36, 3.37, 16.6], [-9.54, 0.0, 18.19], [-7.95, 1.12, 18.19], [-7.95, 2.25, 19.78], [-9.54, 3.38, 19.79], [-9.53, 0.01, 21.39], [-7.94, 1.14, 21.37], [-7.93, 2.28, 22.99], [-9.53, 3.38, 22.99], [-9.45, 0.09, 24.55], [-7.91, 1.17, 24.52], [-4.77, 2.47, 7.29], [-3.18, 3.36, 7.06], [-6.36, 0.02, 8.62], [-4.77, 1.12, 8.66], [-4.77, 2.26, 10.27], [-6.36, 3.38, 10.24], [-6.36, 0.0, 11.83], [-4.77, 1.12, 11.83], [-4.77, 2.25, 13.42], [-6.36, 3.37, 13.42], [-3.18, 0.0, 15.01], [-4.77, 1.12, 15.01], [-4.77, 2.25, 16.6], [-3.18, 3.37, 16.6], [-6.36, 0.0, 18.19], [-4.77, 1.12, 18.19], [-4.77, 2.25, 19.77], [-6.36, 3.37, 19.78], [-6.36, 0.01, 21.36], [-4.77, 1.12, 21.36], [-4.76, 2.24, 22.96], [-6.31, 3.39, 23.0], [-6.33, 0.26, 24.39], [-4.66, 1.11, 24.59], [-1.59, 2.47, 7.29], [-15.9, 3.36, 7.06], [-3.18, 0.02, 8.62], [-1.59, 1.12, 8.66], [-1.59, 2.26, 10.27], [-3.18, 3.38, 10.24], [-3.18, 0.0, 11.83], [-1.59, 1.12, 11.83], [-1.59, 2.25, 13.42], [-3.18, 3.37, 13.42], [0.0, 0.0, 15.01], [-1.59, 1.12, 15.01], [-1.59, 2.25, 16.6], [0.0, 3.37, 16.6], [-3.18, 0.0, 18.19], [-1.59, 1.12, 18.19], [-1.57, 2.25, 19.77], [-3.18, 3.36, 19.76], [-3.17, 0.01, 21.3], [-1.57, 1.11, 21.33], [-1.56, 2.25, 22.92], [-3.18, 3.31, 22.84], [-3.14, 0.01, 24.28], [-1.66, 1.12, 24.43], [-14.31, 2.47, 7.29], [-12.72, 3.36, 7.06], [-15.9, 0.02, 8.62], [-14.31, 1.12, 8.66], [-14.31, 2.26, 10.27], [-15.9, 3.38, 10.24], [0.0, 0.0, 11.83], [-14.31, 1.12, 11.83], [-14.31, 2.25, 13.42], [0.0, 3.37, 13.42], [-12.72, 0.0, 15.01], [-14.31, 1.12, 15.01], [-14.31, 2.25, 16.6], [-12.72, 3.37, 16.6], [0.0, 0.0, 18.19], [-14.31, 1.12, 18.19], [-14.31, 2.24, 19.79], [-15.89, 3.37, 19.79], [-15.88, 4.49, 21.4], [-14.31, 1.13, 21.38], [-14.35, 2.24, 23.03], [-0.01, 3.39, 23.02], [-0.05, 0.14, 24.61], [-14.32, 1.1, 24.59], [-6.84, 0.73, 50.51], [-5.01, 3.42, 50.37], [-3.62, 0.33, 48.95], [-6.72, 2.64, 48.76], [-5.15, 1.39, 47.36], [-3.19, 3.2, 46.88], [-7.11, 4.29, 46.6], [-1.27, 1.42, 46.22], [-15.63, 2.51, 44.7], [-2.78, 0.3, 44.7], [-1.26, 3.66, 43.18], [-7.22, 0.87, 42.62], [-3.23, 1.95, 42.61], [-5.23, 3.66, 42.11], [-3.71, 0.27, 40.57], [-6.76, 2.55, 40.57], [-5.23, 1.41, 39.05], [-3.25, 3.12, 38.49], [-7.21, 4.2, 38.49], [-1.26, 1.41, 37.98], [-15.63, 2.51, 36.45], [-2.78, 0.3, 36.44], [-1.26, 3.66, 34.93], [-7.22, 0.87, 34.36], [-3.23, 1.95, 34.36], [-5.23, 3.66, 33.85], [-3.71, 0.27, 32.32], [-6.76, 2.55, 32.31], [-5.24, 1.39, 30.8], [-3.22, 3.11, 30.26], [-7.12, 4.08, 30.05], [-1.17, 1.46, 29.75], [-15.47, 2.35, 28.13], [-2.67, 0.34, 28.18], [-1.01, 3.7, 26.78], [-3.02, 2.08, 26.16], [-14.79, 0.73, 50.51], [-12.96, 3.42, 50.37], [-11.57, 0.33, 48.95], [-14.67, 2.64, 48.76], [-13.1, 1.39, 47.36], [-11.14, 3.2, 46.88], [-15.06, 4.29, 46.6], [-9.21, 1.42, 46.22], [-7.68, 2.51, 44.7], [-10.73, 0.3, 44.7], [-9.2, 3.66, 43.18], [-15.17, 0.87, 42.62], [-11.18, 1.95, 42.61], [-13.18, 3.66, 42.11], [-11.65, 0.27, 40.57], [-14.71, 2.55, 40.57], [-13.18, 1.41, 39.05], [-11.2, 3.12, 38.49], [-15.16, 4.2, 38.49], [-9.21, 1.41, 37.98], [-7.68, 2.51, 36.45], [-10.73, 0.3, 36.44], [-9.2, 3.66, 34.93], [-15.17, 0.87, 34.36], [-11.18, 1.95, 34.36], [-13.18, 3.66, 33.85], [-11.65, 0.27, 32.32], [-14.71, 2.55, 32.31], [-13.19, 1.39, 30.81], [-11.06, 2.98, 30.49], [-15.1, 4.12, 30.12], [-9.1, 1.41, 29.75], [-7.67, 2.39, 28.03], [-10.83, 0.23, 28.47], [-9.38, 3.65, 26.86], [-11.21, 1.88, 26.52]], "largest_force_eV_per_A": 0.014}, "notes_on_the_results": {"warnings": ["CdAs₂'s bare levels, and so the dipole, are those of its partly filled plane, and may be far from a real surface's. So may the line-up, where the crystals hardly bond."]}, "run_times": ["structure search with the learned potential PET-MAD and D3 (192 atoms): 367 s on 16 vCPUs (AMD EPYC).", "r²SCAN+rVV10 potentials and edges of a bulk crystal in our DFT code, 2 runs (2 to 6 atoms): 6 to 7 s each on 16 vCPUs (AMD EPYC).", "HSE06 band edges of a bulk crystal in our DFT code, 2 runs (2 to 6 atoms): 4 to 24 s each on 16 vCPUs (AMD EPYC).", "r²SCAN+rVV10 relaxation of a slab in our DFT code, 3 runs (72 to 192 atoms): 140 to 2,167 s each on 16 vCPUs (Intel Xeon).", "r²SCAN+rVV10 single point of a slab in our DFT code, 3 runs (72 to 192 atoms): 101 to 777 s each on 16 vCPUs (Intel Xeon)."]}